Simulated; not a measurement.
{"material": "Fm-3m TaC(100) on P4₂/mnm MgF₂(110)", "family": "metals on semiconductors and insulators", "design": {"substrate": "MgF2", "film": "TaC", "fit": 1}, "method": "One abrupt interface between two stoichiometric slabs in vacuum, at 0 K, with the film strained to the substrate. Indices are on the axes of each space group's standard setting. Each crystal was relaxed beforehand in r²SCAN+rVV10 in VASP. The learned potential PET-MAD ranked its faces and endings, and with D3 chose the arrangement, and but for magnetic metals and some other magnets set the film's thinning and inner displacements and each slab's far face, which DFT holds as they are. r²SCAN+rVV10 in our DFT code (PAW, 480 eV, dipole correction) relaxed up to 6 Å on each side of the interface, and the same atoms of each slab alone, for up to three pairs of endings. The values are those of the pair with the highest work of separation less the cost of its two cuts, which is the potential's less what the bare slabs gain in DFT. Band edges are those of the unstrained bulk crystals in HSE06, plus any spin–orbit shift from r²SCAN in VASP, lined up by the atoms' potentials in each slab's middle, and followed to the interface along any field there.", "check_against_measurements": {"summary": "The barriers were compared with published measurements on 249 pairs, whatever face was measured and with a pair's two barriers related by its measured gap, and were 0.45 eV off for electrons and 0.53 for holes (root mean square), with the largest misses on wide gaps. Their differences between two substrates under one metal beat predicting none, though for electrons only narrowly without the gaps of over 5 eV, but those between two metals on one substrate didn't: they were 0.44 eV off against 0.38, though 70% of those measured at 0.2 eV or more had the right sign. The works were compared with those of 62 pairs, mostly from liquid drops on ceramics or glass and then raised by 28% (the median by which the solid metals' calculated surface energies exceed their liquids' measured surface tensions), and were 0.76 J/m² too high on average, most of all on nitrides, SiC and diamond, and their differences were worse than predicting none (1.04 against 0.54 J/m²). The dipole is unchecked. Where two metals' barriers were calculated to differ by 0.65 eV or more, the measured difference was typically a third of that, so a ranking of metals is the calculation's, and may not hold in real contacts. The 25 electron barriers that were calculated at 0.6 eV or less, with 1.5 eV or more for holes, were 0.5 eV too low on average. About a fifth of the library was added after this comparison: most of its magnets, ordered alloys and semimetals, every crystal of over 24 atoms, and those with Pr, Nd or a noble gas. Eleven electron barriers with those metals, seven of them Cr's, were then 0.77 eV off, or 0.43 without Cr on BN, which was 2.2 eV too low. Three more were stopped unfinished.", "properties": {"electron barrier": {"bar": "missed, with an error in a change of substrate of 0.63 eV, against a bar of 0.40 and 1.31 for predicting no change", "least_change_taken_as_resolved": "0.65 eV"}, "hole barrier": {"bar": "missed, with an error in a change of substrate of 0.80 eV, against a bar of 0.40 and 1.71 for predicting no change", "least_change_taken_as_resolved": "0.8 eV"}}, "failed": {"a barrier's change between two metals on one substrate": "an error of 0.44 eV, against a bar of 0.40 and 0.38 for predicting no change", "work of separation": "an error in a change of 1.04 J/m², against a bar of 0.45 and 0.54 for predicting no change"}}, "warnings": ["Nothing tests how far the two crystals would react in time, or whether this interface could be grown. Other faces, endings or oxygen contents can give very different values."], "caution": "Some of these results are doubtful; see the notes after them.", "substrate": {"formula": "MgF2", "space_group": "P4_2/mnm", "lattice_lengths_A": [4.586, 4.586, 3.027], "face": "(110)", "cells_in_the_ending": 1, "outer_planes_before_relaxing": "F, Mg₂F₂ at 1.3 Å, F at 2.6 Å", "on_the_relaxed_bare_face": "each element's outermost atom lies at a depth of 0.0 Å for F and 1.1 Å for Mg", "hse06_gap_eV": 9.63, "r2scan_rvv10_gap_without_spin_orbit_coupling_eV": 8.14, "spin_orbit_coupling_included": false, "bare_ionisation_energy_eV": 11.37, "bare_electron_affinity_eV": 1.74}, "film": {"formula": "TaC", "space_group": "Fm-3m", "lattice_lengths_A": [4.455, 4.455, 4.455], "face": "(100)", "cells_in_the_ending": 1, "outer_planes_before_relaxing": "TaC, TaC at 2.2 Å", "on_the_relaxed_bare_face": "each element's outermost atom lies at a depth of 0.0 Å for C and 0.2 Å for Ta", "note": "The lattice lengths are the unstrained crystal's, and the bare levels the strained film's.", "bare_work_function_eV": 3.66}, "fit": "2 cells of TaC(100) on 1 of MgF₂(110), with [011] along [001], in 19.6 Å² and 60 atoms; the film is strained by +2.9% and −3.9% in the plane and +0.2% along its normal", "values": {"electron_barrier_eV": 1.85, "hole_barrier_eV": 7.78, "work_of_separation_J_per_m2": 0.84, "shortest_distance_across_A": 2.25, "interface_dipole_eV": 0.07}, "standard_errors": {}, "definitions": {"electron_barrier_eV": "The substrate's conduction edge less the Fermi level.", "hole_barrier_eV": "The Fermi level less the substrate's valence edge.", "work_of_separation_J_per_m2": "The energy to part the interface into two relaxed slabs, with the film still strained.", "shortest_distance_across_A": "The shortest distance between an atom of the substrate and one of the film.", "interface_dipole_eV": "How far joining raises the film's levels against the substrate's, from where a common vacuum level puts them."}, "search": ["the learned potential PET-MAD, with D3's dispersion, relaxed 32 placings, and has a work of separation of 0.92 J/m² for this one", "MgF₂ ends, before relaxing and in one cell of its face, in F, Mg₂F₂ at 1.3 Å, F at 2.6 Å", "TaC ends, before relaxing and in one cell of its face, in TaC, TaC at 2.2 Å"], "other_endings": [], "bonding": "shortest distance across 2.25 Å (Ta–F, the film's atom first); contacts within 1.17 times their covalent radii and 0.7 Å of both atoms' shortest: Ta–F 5.1 per nm² at 2.25 Å, Ta–Mg 5.1 per nm² at 3.62 Å", "structure": {"cell_A": [[3.027, 0.0, 0.0], [0.0, 6.486, 0.0], [0.0, 0.0, 46.08]], "symbols": "F Mg Mg F F F F Mg Mg F F F F Mg Mg F F F F Mg Mg F F F F Mg Mg F F F F Mg Mg F F F Ta C Ta C Ta C Ta C Ta C Ta C Ta C Ta C Ta C Ta C Ta C Ta C", "substrate_atoms": 36, "positions_from_the_learned_potential_A": [[3.02, 0.01, 6.93], [0.0, 3.24, 8.34], [1.51, 0.0, 8.08], [1.52, 2.02, 8.13], [1.52, 4.47, 8.12], [3.02, 6.48, 9.49], [3.03, 3.25, 10.25], [0.0, 0.0, 11.46], [1.51, 3.24, 11.54], [1.51, 5.2, 11.5], [1.51, 1.29, 11.5], [0.0, 3.24, 12.79], [0.0, 0.0, 13.48], [0.0, 3.24, 14.76], [1.51, 0.0, 14.76], [1.51, 1.96, 14.76], [1.51, 4.52, 14.76], [0.0, 0.0, 16.04], [0.0, 3.24, 16.72], [0.0, 0.0, 18.0], [1.51, 3.24, 18.0], [1.51, 5.21, 18.0], [1.51, 1.28, 18.0], [0.0, 3.24, 19.28], [0.0, 0.0, 19.96], [3.03, 3.24, 21.24], [1.51, 0.0, 21.2], [1.51, 1.96, 21.3], [1.51, 4.53, 21.29], [0.0, 6.48, 22.53], [0.0, 3.24, 23.26], [0.0, 6.48, 24.44], [1.51, 3.24, 24.54], [1.51, 5.23, 24.59], [1.51, 1.25, 24.59], [0.0, 3.24, 25.8], [1.51, 4.86, 38.92], [0.0, 3.23, 39.15], [3.02, 6.48, 36.79], [1.51, 4.86, 36.86], [1.51, 4.85, 34.61], [3.02, 6.48, 34.61], [3.02, 6.48, 32.37], [1.51, 4.86, 32.41], [1.51, 4.82, 30.2], [3.02, 6.48, 30.14], [3.02, 6.48, 28.1], [1.51, 4.88, 27.85], [1.51, 1.61, 38.92], [0.0, 6.48, 39.15], [3.02, 3.23, 36.79], [1.51, 1.61, 36.86], [1.51, 1.61, 34.61], [3.02, 3.23, 34.61], [3.03, 3.23, 32.36], [1.51, 1.61, 32.41], [1.51, 1.65, 30.2], [3.02, 3.23, 30.13], [3.03, 3.24, 28.0], [1.51, 1.59, 27.85]], "relaxed_positions_A": [[3.02, 0.01, 6.93], [0.0, 3.24, 8.34], [1.51, 0.0, 8.08], [1.52, 2.02, 8.13], [1.52, 4.47, 8.12], [3.02, 6.48, 9.49], [3.03, 3.25, 10.25], [0.0, 0.0, 11.46], [1.51, 3.24, 11.54], [1.51, 5.2, 11.5], [1.51, 1.29, 11.5], [0.0, 3.24, 12.79], [0.0, 0.0, 13.48], [0.0, 3.24, 14.76], [1.51, 0.0, 14.76], [1.51, 1.96, 14.76], [1.51, 4.52, 14.76], [0.0, 0.0, 16.04], [0.0, 3.24, 16.72], [0.0, 0.0, 18.0], [1.51, 3.24, 18.0], [1.51, 5.21, 18.0], [1.51, 1.28, 18.0], [0.0, 3.24, 19.28], [0.0, 0.0, 19.96], [3.03, 3.24, 21.27], [1.51, -0.0, 21.24], [1.51, 1.96, 21.25], [1.51, 4.52, 21.26], [-0.0, 6.48, 22.53], [-0.0, 3.24, 23.24], [-0.0, 6.48, 24.48], [1.51, 3.24, 24.56], [1.51, 5.22, 24.52], [1.51, 1.26, 24.52], [-0.0, 3.24, 25.79], [1.52, 4.86, 38.96], [0.0, 3.24, 39.18], [3.03, 6.48, 36.82], [1.51, 4.86, 36.9], [1.51, 4.86, 34.65], [3.03, 6.48, 34.65], [3.03, 6.48, 32.39], [1.51, 4.86, 32.44], [1.51, 4.8, 30.22], [3.03, 6.48, 30.17], [3.03, 6.48, 28.1], [1.51, 4.87, 27.91], [1.52, 1.62, 38.96], [0.0, 6.48, 39.18], [3.03, 3.24, 36.82], [1.51, 1.61, 36.9], [1.51, 1.61, 34.65], [3.03, 3.24, 34.65], [3.03, 3.24, 32.38], [1.51, 1.61, 32.44], [1.51, 1.67, 30.22], [3.03, 3.24, 30.18], [3.03, 3.24, 28.04], [1.51, 1.6, 27.91]], "largest_force_eV_per_A": 0.009}, "notes_on_the_results": {"known_limit": "Against measurements of liquid metals on crystals with a gap, this method's works of separation did worse than predicting no change. They are those of ideal, clean faces, and can be many times the measured ones, above all on diamond, SiC and nitrides. "}, "run_times": ["structure search with the learned potential PET-MAD and D3 (60 atoms): 121 s on 16 vCPUs (AMD EPYC).", "r²SCAN+rVV10 potentials and edges of a bulk crystal in our DFT code (6 atoms): 3 s on 16 vCPUs (AMD EPYC).", "HSE06 band edges of a bulk crystal in our DFT code (6 atoms): 5 s on 16 vCPUs (Intel Xeon).", "r²SCAN+rVV10 relaxation of a slab in our DFT code, 3 runs (24 to 60 atoms): 34 to 176 s each on 16 vCPUs (AMD EPYC).", "r²SCAN+rVV10 single point of a slab in our DFT code, 3 runs (24 to 60 atoms): 23 to 128 s each on 16 vCPUs (AMD EPYC, Intel Xeon)."]}